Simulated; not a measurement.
{"formula": "RbTaSi3O9", "space_group": "P-6c2", "property": "band gap", "method": {"name": "HSE06, without phonons or spin–orbit coupling, but for the values that name the coupling", "program": "dft"}, "notes": ["The change that spin–orbit coupling makes to the gap is from HSE06 made self-consistent with it."], "values": {"band_gap_eV": 6.03, "gap_type": "direct", "valence_top_at": "M", "conduction_bottom_at": "M", "least_direct_gap_eV": 6.03, "band_gap_with_spin_orbit_eV": 5.91, "gap_type_with_spin_orbit": "indirect, but nearly direct", "least_direct_gap_with_spin_orbit_eV": 5.92}, "structure": {"cell": {"a": 6.862, "c": 9.839}, "sites": [["Rb", "2a", 0, 0, 0], ["Ta", "2c", "1/3", "2/3", 0], ["Si", "6k", 0.4585, 0.0528, 0.25], ["O", "6k", 0.4197, 0.2696, 0.25], ["O", "12l", 0.094, 0.4369, 0.1156]], "relaxed_in": "r²SCAN", "starting_structure": "a guess, made by putting other elements into another crystal's structure, and relaxing or resizing it with learned potentials"}, "ground_state": {"method": "r²SCAN", "program": "dft", "energy_above_hull_meV_per_atom": 0, "band_gap_eV": 4.84, "band_gap_with_spin_orbit_eV": 4.71, "magnetic_order": "none"}, "notes_on_the_results": {"notes": ["The conduction bands are as low at Γ, to within 0.01 eV."], "on_the_method": {"known_error": "In our tests on 35 oxides of early transition metals to which it gave over 4 eV, HSE06's gap was always wider than the measured one, mostly an edge of absorption, by 1.0 eV on average."}}, "run_times": {"this_property": ["HSE06 single point with band energies, 2 runs (28 atoms, 18 k-points): 16 s (bands at 1 k-point) and 26 s (bands at 2 k-points) on 16 vCPUs (AMD EPYC).", "HSE06+SOC single point with band energies (28 atoms, 18 k-points, bands at 1 k-point): 3.0 min on 32 vCPUs (Intel Xeon).", "Together these used 1.8 vCPU-hours."]}}